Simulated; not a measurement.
{"series": "Reactions with HCOOH in the gas: protolysis, by its H–HCOO, at a precursor's MeCp", "what_changes": "the precursor, which may be a fragment of one or the product of its earlier exchanges, and may never have been made", "about": "These values are gathered from the members' own records, and the series may have further members that aren't given here. A pair of members is compared in the methods that have both. The methods disagree on it if two put it in opposite orders, each by more than any stated margin, and it's otherwise too close to tell if one is within that margin. Signs are counted likewise. A percentage is null where the mean size is within the margin. Agreement between methods doesn't show that they're right.", "quantities": [{"quantity": "the reaction's enthalpy at 298 K, in kJ/mol", "methods_and_checks": ["Single points in def2-TZVPD in PySCF, on ωB97X-D3(BJ) structures (or in a few cases ωB97X-V's) that the learned potential OrbMol-v2 proposed, with harmonic thermal terms. Each is one reaction of free molecules in the gas, which was listed by rule, and the pair may react faster in another way. Against measurements on small molecules, ωB97M-V missed three of our five marks. Its reaction enthalpies are off by 7 kJ/mol on average (8%) in 27 cases with no transition metal, which passed, and by 20 (24%) in 14 with one, which missed. Its 16 rates of abstraction are off threefold on average, which passed. Its 12 other rates are off twentyfold, and their changes between like cases by 106%, which missed. The worst are its only two of transition metals: Ti(NMe2)4 with NH3 is ten million times too slow, for no known reason, and Fe(CO)4 with H2, which changes spin, 20,000 times too fast. Its 20 activation energies are off by 7 kJ/mol (42%), which missed. In that order CCSD(T), which lacks that Ti case, is off by 6%, 16%, elevenfold, eightfold and 21%. Four more cases have no calculated rate. Nearly all the rates are of silanes and germanes, and none is of Mo, W, Ru, Rh or Ir, nor of an exchange between centres, a silylation, an addition to an oxo or a transfer of O."], "members": [{"member": "Ir(MeCp)(chd) + HCOOH → Ir(HCOO)(chd) + MeCpH (MeCp is methylcyclopentadienyl, C6H7) (chd is 1,3-cyclohexadiene, C6H8)", "ωB97M-V": 122.5, "PW6B95-D3(BJ)": 121.5, "PBE0-D3(BJ)": 126.7, "r²SCAN-D4": 105.1}, {"member": "Ir(MeCp)(cod) + HCOOH → Ir(HCOO)(cod) + MeCpH (MeCp is methylcyclopentadienyl, C6H7) (cod is 1,5-cyclooctadiene, C8H12)", "note": "Its own record has doubts.", "ωB97M-V": 92.9, "PBE0-D3(BJ)": 94.3, "r²SCAN-D4": 72.3}, {"member": "Pt(MeCp)(CH3)3 + HCOOH → Pt(HCOO)(CH3)3 + MeCpH (MeCp is methylcyclopentadienyl, C6H7)", "ωB97M-V": 52.2, "PW6B95-D3(BJ)": 52.8, "PBE0-D3(BJ)": 53.7, "r²SCAN-D4": 35.5}, {"member": "Rh(MeCp)(chd) + HCOOH → Rh(HCOO)(chd) + MeCpH (MeCp is methylcyclopentadienyl, C6H7) (chd is 1,3-cyclohexadiene, C6H8)", "ωB97M-V": 93.4, "PW6B95-D3(BJ)": 96.4, "PBE0-D3(BJ)": 100.9, "r²SCAN-D4": 88.8}, {"member": "Ru(MeCp)2 + HCOOH → Ru(HCOO)(MeCp) + MeCpH (MeCp is methylcyclopentadienyl, C6H7)", "ωB97M-V": 193.3, "PW6B95-D3(BJ)": 197.3, "PBE0-D3(BJ)": 200.6, "r²SCAN-D4": 184.8}, {"member": "Sc(MeCp)3 + HCOOH → Sc(HCOO)(MeCp)2 + MeCpH (MeCp is methylcyclopentadienyl, C6H7)", "note": "Its own record has doubts.", "ωB97M-V": -136.8, "PW6B95-D3(BJ)": -121.1, "PBE0-D3(BJ)": -128.6, "r²SCAN-D4": -141.3}], "agreement": {"margin": 4.0, "all methods": {"on_each_member's_sign": {"agree": 6, "disagree": 0}, "on_each_pair's_order": {"agree": 14, "disagree": 0, "too_close_to_tell": 1}}, "PBE0-D3(BJ) against ωB97M-V": {"on_each_member's_sign": {"agree": 6, "disagree": 0}, "on_each_pair's_order": {"agree": 14, "disagree": 0, "too_close_to_tell": 1}, "mean_difference": 5.02, "mean_absolute_difference_as_percent_of_the_mean_size": 4.4, "mean_absolute_difference_in_changes_between_members_as_percent_of_their_mean_size": 3.0}, "r²SCAN-D4 against ωB97M-V": {"on_each_member's_sign": {"agree": 6, "disagree": 0}, "on_each_pair's_order": {"agree": 14, "disagree": 0, "too_close_to_tell": 1}, "mean_difference": -12.1, "mean_absolute_difference_as_percent_of_the_mean_size": 10.5, "mean_absolute_difference_in_changes_between_members_as_percent_of_their_mean_size": 6.8}, "PW6B95-D3(BJ) against ωB97M-V": {"on_each_member's_sign": {"agree": 5, "disagree": 0}, "on_each_pair's_order": {"agree": 10, "disagree": 0}, "mean_difference": 4.46, "mean_absolute_difference_as_percent_of_the_mean_size": 4.1, "mean_absolute_difference_in_changes_between_members_as_percent_of_their_mean_size": 5.0}}}, {"quantity": "the enthalpy of the fastest path's highest saddle over the free reactants at 298 K, in kJ/mol", "methods_and_checks": ["Single points in def2-TZVPD in PySCF, on ωB97X-D3(BJ) structures (or in a few cases ωB97X-V's) that the learned potential OrbMol-v2 proposed, with harmonic thermal terms. Each is one reaction of free molecules in the gas, which was listed by rule, and the pair may react faster in another way. Against measurements on small molecules, ωB97M-V missed three of our five marks. Its reaction enthalpies are off by 7 kJ/mol on average (8%) in 27 cases with no transition metal, which passed, and by 20 (24%) in 14 with one, which missed. Its 16 rates of abstraction are off threefold on average, which passed. Its 12 other rates are off twentyfold, and their changes between like cases by 106%, which missed. The worst are its only two of transition metals: Ti(NMe2)4 with NH3 is ten million times too slow, for no known reason, and Fe(CO)4 with H2, which changes spin, 20,000 times too fast. Its 20 activation energies are off by 7 kJ/mol (42%), which missed. In that order CCSD(T), which lacks that Ti case, is off by 6%, 16%, elevenfold, eightfold and 21%. Four more cases have no calculated rate. Nearly all the rates are of silanes and germanes, and none is of Mo, W, Ru, Rh or Ir, nor of an exchange between centres, a silylation, an addition to an oxo or a transfer of O."], "members": [{"member": "Ir(MeCp)(chd) + HCOOH → Ir(HCOO)(chd) + MeCpH (MeCp is methylcyclopentadienyl, C6H7) (chd is 1,3-cyclohexadiene, C6H8)", "ωB97M-V": 141.6, "PW6B95-D3(BJ)": 139.7, "PBE0-D3(BJ)": 125.4, "r²SCAN-D4": 96.7}, {"member": "Ir(MeCp)(cod) + HCOOH → Ir(HCOO)(cod) + MeCpH (MeCp is methylcyclopentadienyl, C6H7) (cod is 1,5-cyclooctadiene, C8H12)", "note": "Its own record has doubts.", "ωB97M-V": 116.4, "PW6B95-D3(BJ)": 111.9, "PBE0-D3(BJ)": 99.6, "r²SCAN-D4": 71.2}, {"member": "Pt(MeCp)(CH3)3 + HCOOH → Pt(HCOO)(CH3)3 + MeCpH (MeCp is methylcyclopentadienyl, C6H7)", "ωB97M-V": 73.8, "PW6B95-D3(BJ)": 74.7, "PBE0-D3(BJ)": 58.4, "r²SCAN-D4": 33.1}, {"member": "Rh(MeCp)(chd) + HCOOH → Rh(HCOO)(chd) + MeCpH (MeCp is methylcyclopentadienyl, C6H7) (chd is 1,3-cyclohexadiene, C6H8)", "ωB97M-V": 112.6, "PW6B95-D3(BJ)": 114.9, "PBE0-D3(BJ)": 101.1, "r²SCAN-D4": 80.0}, {"member": "Ru(MeCp)2 + HCOOH → Ru(HCOO)(MeCp) + MeCpH (MeCp is methylcyclopentadienyl, C6H7)", "ωB97M-V": 177.2, "PW6B95-D3(BJ)": 170.8, "PBE0-D3(BJ)": 170.8, "r²SCAN-D4": 152.7}, {"member": "Sc(MeCp)3 + HCOOH → Sc(HCOO)(MeCp)2 + MeCpH (MeCp is methylcyclopentadienyl, C6H7)", "note": "Its own record has doubts.", "ωB97M-V": -47.8, "PW6B95-D3(BJ)": -37.6, "PBE0-D3(BJ)": -54.9, "r²SCAN-D4": -68.7}], "agreement": {"margin": 4.0, "all methods": {"on_each_member's_sign": {"agree": 6, "disagree": 0}, "on_each_pair's_order": {"agree": 14, "disagree": 0, "too_close_to_tell": 1}}, "PW6B95-D3(BJ) against ωB97M-V": {"on_each_member's_sign": {"agree": 6, "disagree": 0}, "on_each_pair's_order": {"agree": 14, "disagree": 0, "too_close_to_tell": 1}, "mean_difference": 0.1, "mean_absolute_difference_as_percent_of_the_mean_size": 3.9, "mean_absolute_difference_in_changes_between_members_as_percent_of_their_mean_size": 8.0}, "PBE0-D3(BJ) against ωB97M-V": {"on_each_member's_sign": {"agree": 6, "disagree": 0}, "on_each_pair's_order": {"agree": 14, "disagree": 0, "too_close_to_tell": 1}, "mean_difference": -12.2, "mean_absolute_difference_as_percent_of_the_mean_size": 11.0, "mean_absolute_difference_in_changes_between_members_as_percent_of_their_mean_size": 6.2}, "r²SCAN-D4 against ωB97M-V": {"on_each_member's_sign": {"agree": 6, "disagree": 0}, "on_each_pair's_order": {"agree": 14, "disagree": 0, "too_close_to_tell": 1}, "mean_difference": -34.8, "mean_absolute_difference_as_percent_of_the_mean_size": 31.2, "mean_absolute_difference_in_changes_between_members_as_percent_of_their_mean_size": 14.3}}}]}